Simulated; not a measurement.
{"material": "Cmc2₁ MoP₂(111) on Fm-3m Mg₂Si(111)", "family": "metals on semiconductors and insulators", "design": {"substrate": "Mg2Si", "film": "MoP2", "fit": 1}, "method": "One abrupt interface between two stoichiometric slabs in vacuum, at 0 K, with the film strained to the substrate. Indices are on the axes of each space group's standard setting. Each crystal was relaxed beforehand in r²SCAN+rVV10 in VASP. The learned potential PET-MAD ranked its faces and endings, and with D3 chose the arrangement, and but for magnetic metals and some other magnets set the film's thinning and inner displacements and each slab's far face, which DFT holds as they are. r²SCAN+rVV10 in our DFT code (PAW, 480 eV, dipole correction) relaxed up to 6 Å on each side of the interface, and the same atoms of each slab alone, for up to three pairs of endings. The values are those of the pair with the highest work of separation less the cost of its two cuts, which is the potential's less what the bare slabs gain in DFT. Band edges are those of the unstrained bulk crystals in HSE06, plus any spin–orbit shift from r²SCAN in VASP, lined up by the atoms' potentials in each slab's middle, and followed to the interface along any field there.", "check_against_measurements": {"summary": "The barriers were compared with published measurements on 249 pairs, whatever face was measured and with a pair's two barriers related by its measured gap, and were 0.45 eV off for electrons and 0.53 for holes (root mean square), with the largest misses on wide gaps. Their differences between two substrates under one metal beat predicting none, though for electrons only narrowly without the gaps of over 5 eV, but those between two metals on one substrate didn't: they were 0.44 eV off against 0.38, though 70% of those measured at 0.2 eV or more had the right sign. The works were compared with those of 62 pairs, mostly from liquid drops on ceramics or glass and then raised by 28% (the median by which the solid metals' calculated surface energies exceed their liquids' measured surface tensions), and were 0.76 J/m² too high on average, most of all on nitrides, SiC and diamond, and their differences were worse than predicting none (1.04 against 0.54 J/m²). The dipole is unchecked. Where two metals' barriers were calculated to differ by 0.65 eV or more, the measured difference was typically a third of that, so a ranking of metals is the calculation's, and may not hold in real contacts. The 25 electron barriers that were calculated at 0.6 eV or less, with 1.5 eV or more for holes, were 0.5 eV too low on average. About a fifth of the library was added after this comparison: most of its magnets, ordered alloys and semimetals, every crystal of over 24 atoms, and those with Pr, Nd or a noble gas. Eleven electron barriers with those metals, seven of them Cr's, were then 0.77 eV off, or 0.43 without Cr on BN, which was 2.2 eV too low. Three more were stopped unfinished.", "properties": {"electron barrier": {"bar": "missed, with an error in a change of substrate of 0.63 eV, against a bar of 0.40 and 1.31 for predicting no change", "least_change_taken_as_resolved": "0.65 eV"}, "hole barrier": {"bar": "missed, with an error in a change of substrate of 0.80 eV, against a bar of 0.40 and 1.71 for predicting no change", "least_change_taken_as_resolved": "0.8 eV"}}, "failed": {"a barrier's change between two metals on one substrate": "an error of 0.44 eV, against a bar of 0.40 and 0.38 for predicting no change", "work of separation": "an error in a change of 1.04 J/m², against a bar of 0.45 and 0.54 for predicting no change"}}, "known_limit": "Against measurements of liquid metals on crystals with a gap, this method's works of separation did worse than predicting no change. They are those of ideal, clean faces, and can be many times the measured ones, above all on diamond, SiC and nitrides. Our DFT code often warns that a k-mesh, which is shifted off Γ, lacks the crystal's symmetry. For 107 bulk crystals with that warning, the HSE06 gaps were within 0.1 eV of VASP's. Its effect on the slabs is untested.", "warnings": ["Nothing tests how far the two crystals would react in time, or whether this interface could be grown. Other faces, endings or oxygen contents can give very different values."], "substrate": {"formula": "Mg2Si", "space_group": "Fm-3m", "lattice_lengths_A": [6.322, 6.322, 6.322], "face": "(111)", "cells_in_the_ending": 1, "outer_planes_before_relaxing": "Mg, Si at 0.9 Å, Mg at 1.8 Å", "on_the_relaxed_bare_face": "each element's outermost atom lies at a depth of 0.0 Å for Mg and 0.7 Å for Si", "hse06_gap_eV": 0.54, "r2scan_rvv10_gap_without_spin_orbit_coupling_eV": 0.4, "spin_orbit_coupling_included": false, "bare_ionisation_energy_eV": 3.44, "bare_electron_affinity_eV": 2.9}, "film": {"formula": "MoP2", "space_group": "Cmc2_1", "lattice_lengths_A": [3.156, 11.183, 4.99], "face": "(111)", "cells_in_the_ending": 1, "outer_planes_before_relaxing": "MoP₂, P at 0.5 Å, Mo at 1.0 Å, P at 1.4 Å", "on_the_relaxed_bare_face": "each element's outermost atom lies at a depth of 0.0 Å for P and 0.3 Å for Mo", "note": "The lattice lengths are the unstrained crystal's, and the bare levels the strained film's.", "bare_work_function_eV": 4.87}, "fit": "2 cells of MoP₂(111) on 4 of Mg₂Si(111), with [11-2] along [1-21], in 69.2 Å² and 144 atoms; the film is strained by +1.8% and +0.2% in the plane and −0.4% along its normal", "values": {"electron_barrier_eV": 0.1, "hole_barrier_eV": 0.44, "work_of_separation_J_per_m2": 1.43, "shortest_distance_across_A": 2.45, "interface_dipole_eV": 1.86}, "standard_errors": {}, "definitions": {"electron_barrier_eV": "The substrate's conduction edge less the Fermi level.", "hole_barrier_eV": "The Fermi level less the substrate's valence edge.", "work_of_separation_J_per_m2": "The energy to part the interface into two relaxed slabs, with the film still strained.", "shortest_distance_across_A": "The shortest distance between an atom of the substrate and one of the film.", "interface_dipole_eV": "How far joining raises the film's levels against the substrate's, from where a common vacuum level puts them."}, "search": ["the learned potential PET-MAD, with D3's dispersion, relaxed 32 placings, and has a work of separation of 1.54 J/m² for this one", "Mg₂Si ends, before relaxing and in one cell of its face, in Mg, Si at 0.9 Å, Mg at 1.8 Å", "MoP₂ ends, before relaxing and in one cell of its face, in MoP₂, P at 0.5 Å, Mo at 1.0 Å, P at 1.4 Å"], "other_endings": [], "bonding": "shortest distance across 2.45 Å (P–Si, the film's atom first); contacts within 1.17 times their covalent radii and 0.7 Å of both atoms' shortest: P–Si 1.4 per nm² at 2.45 Å, P–Mg 11.6 per nm² at 2.50–2.89 Å, Mo–Si 2.9 per nm² at 2.81–3.03 Å, Mo–Mg 8.7 per nm² at 2.95–3.22 Å", "structure": {"cell_A": [[0.0, 7.743, 0.0], [-8.94, 0.0, 0.0], [0.0, 0.0, 50.4]], "symbols": "Mg Si Mg Mg Si Mg Mg Si Mg Mg Si Mg Mg Si Mg Mg Si Mg Mg Si Mg Mg Si Mg Mg Si Mg Mg Si Mg Mg Si Mg Mg Si Mg Mg Si Mg Mg Si Mg Mg Si Mg Mg Si Mg Mg Si Mg Mg Si Mg Mg Si Mg Mg Si Mg Mg Si Mg Mg Si Mg Mg Si Mg Mg Si Mg Mg Si Mg Mg Si Mg Mg Si Mg Mg Si Mg P Mo P P Mo P P Mo P P Mo P P Mo P P Mo P P Mo P P Mo P P Mo P P Mo P P Mo P P Mo P P Mo P P Mo P P Mo P P Mo P P Mo P P Mo P P Mo P P Mo P", "substrate_atoms": 84, "positions_from_the_learned_potential_A": [[-4.47, 2.58, 6.92], [-4.47, 0.0, 7.6], [-2.23, 1.29, 8.59], [-4.47, 0.0, 10.37], [-2.23, 1.29, 11.31], [-4.47, 2.58, 12.2], [-2.24, 1.29, 14.03], [-4.47, 2.58, 14.94], [-4.47, 7.74, 15.85], [-4.47, 2.58, 17.68], [-4.47, 7.74, 18.59], [-2.24, 1.29, 19.5], [-4.47, 7.74, 21.33], [-2.24, 1.29, 22.24], [-4.47, 2.58, 23.15], [-2.24, 1.29, 24.98], [-4.48, 2.59, 25.9], [-4.49, 7.72, 26.79], [-4.54, 2.59, 28.59], [-4.55, 0.0, 29.47], [-2.28, 1.19, 29.98], [-6.71, 6.45, 6.92], [-6.71, 3.87, 7.6], [-4.47, 5.16, 8.59], [-6.7, 3.87, 10.37], [-4.47, 5.16, 11.31], [-6.71, 6.45, 12.2], [-4.47, 5.16, 14.03], [-6.71, 6.45, 14.94], [-6.71, 3.87, 15.85], [-6.71, 6.45, 17.68], [-6.71, 3.87, 18.59], [-4.47, 5.16, 19.5], [-6.71, 3.87, 21.33], [-4.47, 5.16, 22.24], [-6.71, 6.45, 23.15], [-4.47, 5.16, 24.98], [-6.71, 6.46, 25.81], [-6.72, 3.92, 26.76], [-6.76, 6.49, 28.48], [-6.79, 3.96, 29.56], [-4.58, 5.24, 30.09], [-8.94, 2.58, 6.92], [-8.94, 0.0, 7.6], [-6.7, 1.29, 8.59], [-8.94, 0.0, 10.37], [-6.7, 1.29, 11.31], [-0.0, 2.58, 12.2], [-6.71, 1.29, 14.03], [-8.94, 2.58, 14.94], [0.0, 0.0, 15.85], [-8.94, 2.58, 17.68], [0.0, 0.0, 18.59], [-6.71, 1.29, 19.5], [0.0, 0.0, 21.33], [-6.71, 1.29, 22.24], [-8.94, 2.58, 23.15], [-6.71, 1.29, 24.98], [-0.0, 2.59, 25.91], [-8.92, 0.01, 26.74], [-8.91, 2.61, 28.66], [-8.9, 7.72, 29.49], [-6.6, 1.38, 30.29], [-2.23, 6.45, 6.92], [-2.23, 3.87, 7.6], [-8.94, 5.16, 8.59], [-2.23, 3.87, 10.37], [-8.94, 5.16, 11.31], [-2.24, 6.45, 12.2], [-0.0, 5.16, 14.03], [-2.24, 6.45, 14.94], [-2.24, 3.87, 15.85], [-2.24, 6.45, 17.68], [-2.24, 3.87, 18.59], [-0.0, 5.16, 19.5], [-2.24, 3.87, 21.33], [0.0, 5.16, 22.24], [-2.24, 6.45, 23.15], [0.0, 5.16, 24.98], [-2.23, 6.43, 25.92], [-2.23, 3.83, 26.84], [-2.21, 6.37, 28.63], [-2.3, 3.83, 29.77], [-0.05, 5.2, 30.51], [-1.81, 2.15, 43.48], [-3.35, 3.78, 42.96], [-5.75, 3.29, 42.7], [-4.26, 6.04, 42.62], [-3.33, 0.66, 42.3], [-1.33, 4.99, 42.26], [-3.35, 2.76, 40.91], [-5.09, 4.52, 40.59], [-2.96, 7.7, 40.07], [-1.49, 2.83, 39.81], [-5.06, 1.32, 39.8], [-3.04, 5.58, 39.6], [-5.07, 3.37, 38.4], [-2.31, 1.27, 38.03], [-0.19, 4.47, 37.47], [-3.23, 3.46, 37.26], [-2.29, 5.82, 37.23], [-0.27, 2.36, 37.0], [-6.75, 4.0, 35.83], [-4.01, 1.9, 35.46], [-1.87, 5.11, 34.92], [-4.93, 4.09, 34.66], [-3.97, 6.44, 34.66], [-1.96, 2.99, 34.47], [-4.04, 0.78, 33.18], [-5.67, 2.58, 32.94], [-3.47, 5.77, 32.37], [-2.02, 0.88, 32.39], [-1.25, 3.11, 32.21], [-3.64, 3.57, 31.95], [-6.28, 6.02, 43.48], [-7.82, 7.65, 42.96], [-1.28, 7.17, 42.7], [-8.73, 2.17, 42.62], [-7.8, 4.53, 42.3], [-5.8, 1.12, 42.26], [-7.82, 6.63, 40.91], [-0.62, 0.65, 40.59], [-7.43, 3.83, 40.07], [-5.96, 6.7, 39.81], [-0.59, 5.19, 39.8], [-7.51, 1.71, 39.6], [-0.6, 7.24, 38.4], [-6.78, 5.14, 38.03], [-4.66, 0.6, 37.47], [-7.7, 7.33, 37.26], [-6.76, 1.95, 37.23], [-4.74, 6.23, 37.0], [-2.29, 0.14, 35.83], [-8.45, 5.76, 35.43], [-6.35, 1.22, 34.89], [-0.42, 0.21, 34.71], [-8.42, 2.57, 34.65], [-6.44, 6.84, 34.36], [-8.49, 4.61, 33.12], [-1.18, 6.43, 32.97], [-8.07, 1.93, 32.3], [-6.52, 4.71, 31.94], [-5.61, 7.0, 32.13], [-8.12, 7.48, 31.76]], "relaxed_positions_A": [[-4.47, 2.58, 6.92], [-4.47, 0.0, 7.6], [-2.23, 1.29, 8.59], [-4.47, 0.0, 10.37], [-2.23, 1.29, 11.31], [-4.47, 2.58, 12.2], [-2.24, 1.29, 14.03], [-4.47, 2.58, 14.94], [-4.47, 7.74, 15.85], [-4.47, 2.58, 17.68], [-4.47, 7.74, 18.59], [-2.24, 1.29, 19.5], [-4.47, 7.74, 21.33], [-2.24, 1.29, 22.24], [-4.47, 2.58, 23.15], [-2.24, 1.29, 24.98], [-4.44, 2.57, 25.89], [-4.48, 7.72, 26.86], [-4.52, 2.58, 28.6], [-4.56, -0.05, 29.63], [-2.27, 1.2, 30.21], [-6.71, 6.45, 6.92], [-6.71, 3.87, 7.6], [-4.47, 5.16, 8.59], [-6.7, 3.87, 10.37], [-4.47, 5.16, 11.31], [-6.71, 6.45, 12.2], [-4.47, 5.16, 14.03], [-6.71, 6.45, 14.94], [-6.71, 3.87, 15.85], [-6.71, 6.45, 17.68], [-6.71, 3.87, 18.59], [-4.47, 5.16, 19.5], [-6.71, 3.87, 21.33], [-4.47, 5.16, 22.24], [-6.71, 6.45, 23.15], [-4.47, 5.16, 24.98], [-6.71, 6.48, 25.83], [-6.72, 3.88, 26.68], [-6.75, 6.47, 28.54], [-6.77, 3.89, 29.26], [-4.78, 5.11, 30.39], [-8.94, 2.58, 6.92], [-8.94, 0.0, 7.6], [-6.7, 1.29, 8.59], [-8.94, 0.0, 10.37], [-6.7, 1.29, 11.31], [0.0, 2.58, 12.2], [-6.71, 1.29, 14.03], [-8.94, 2.58, 14.94], [0.0, 0.0, 15.85], [-8.94, 2.58, 17.68], [0.0, 0.0, 18.59], [-6.71, 1.29, 19.5], [0.0, 0.0, 21.33], [-6.71, 1.29, 22.24], [-8.94, 2.58, 23.15], [-6.71, 1.29, 24.98], [-0.04, 2.56, 25.9], [-8.92, -0.0, 26.79], [-8.91, 2.57, 28.68], [-8.86, 7.72, 29.64], [-6.52, 1.54, 30.49], [-2.23, 6.45, 6.92], [-2.23, 3.87, 7.6], [-8.94, 5.16, 8.59], [-2.23, 3.87, 10.37], [-8.94, 5.16, 11.31], [-2.24, 6.45, 12.2], [0.0, 5.16, 14.03], [-2.24, 6.45, 14.94], [-2.24, 3.87, 15.85], [-2.24, 6.45, 17.68], [-2.24, 3.87, 18.59], [0.0, 5.16, 19.5], [-2.24, 3.87, 21.33], [0.0, 5.16, 22.24], [-2.24, 6.45, 23.15], [0.0, 5.16, 24.98], [-2.22, 6.44, 25.99], [-2.22, 3.85, 26.85], [-2.24, 6.34, 28.83], [-2.26, 3.85, 29.92], [0.18, 5.1, 30.67], [-1.79, 2.25, 43.78], [-3.34, 3.89, 43.26], [-5.74, 3.4, 43.0], [-4.25, 6.15, 42.92], [-3.32, 0.77, 42.6], [-1.31, 5.1, 42.56], [-3.34, 2.87, 41.21], [-5.07, 4.63, 40.89], [-2.95, 7.81, 40.37], [-1.48, 2.93, 40.11], [-5.04, 1.43, 40.1], [-3.02, 5.69, 39.9], [-5.05, 3.48, 38.7], [-2.3, 1.37, 38.33], [-0.18, 4.58, 37.77], [-3.21, 3.56, 37.55], [-2.28, 5.92, 37.53], [-0.26, 2.47, 37.3], [-6.73, 4.12, 36.12], [-3.99, 1.99, 35.76], [-1.84, 5.22, 35.2], [-4.88, 4.2, 34.98], [-3.93, 6.55, 34.95], [-1.93, 3.09, 34.76], [-4.02, 0.88, 33.46], [-5.65, 2.67, 33.23], [-3.46, 5.88, 32.61], [-1.99, 0.97, 32.68], [-1.24, 3.2, 32.46], [-3.64, 3.68, 32.25], [-6.26, 6.12, 43.78], [-7.81, 7.76, 43.26], [-1.27, 7.27, 43.0], [-8.72, 2.27, 42.92], [-7.79, 4.64, 42.6], [-5.78, 1.23, 42.56], [-7.81, 6.74, 41.21], [-0.6, 0.76, 40.89], [-7.42, 3.94, 40.37], [-5.95, 6.8, 40.11], [-0.57, 5.3, 40.1], [-7.49, 1.82, 39.9], [-0.58, 7.35, 38.7], [-6.77, 5.24, 38.33], [-4.65, 0.71, 37.77], [-7.68, 7.43, 37.55], [-6.75, 2.05, 37.53], [-4.73, 6.34, 37.3], [-2.26, 0.25, 36.12], [-8.44, 5.86, 35.75], [-6.32, 1.34, 35.19], [-0.4, 0.31, 34.99], [-8.39, 2.68, 34.92], [-6.41, 6.96, 34.7], [-8.49, 4.72, 33.43], [-1.17, 6.51, 33.23], [-8.04, 2.04, 32.54], [-6.44, 4.91, 32.57], [-5.59, 7.09, 32.42], [-8.13, 7.6, 31.97]], "largest_force_eV_per_A": 0.058}, "run_times": ["structure search with the learned potential PET-MAD and D3 (144 atoms): 158 s on 16 vCPUs (Intel Xeon).", "r²SCAN+rVV10 potentials and edges of a bulk crystal in our DFT code (3 atoms): 5 s on 16 vCPUs (AMD EPYC).", "HSE06 band edges of a bulk crystal in our DFT code (3 atoms): 7 s on 16 vCPUs (AMD EPYC).", "r²SCAN+rVV10 relaxation of a slab in our DFT code, 3 runs (60 to 144 atoms): 42 to 634 s each on 16 vCPUs (AMD EPYC).", "r²SCAN+rVV10 single point of a slab in our DFT code, 3 runs (60 to 144 atoms): 41 to 187 s each on 16 vCPUs (AMD EPYC)."]}